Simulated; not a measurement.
{"property": "nucleation of a metal on a surface: a small cluster, flat against heaped", "metal": "Pt", "atoms": 4, "substrate": "Ti(0001)", "series": ["Pt clusters on Ti(0001), by the number of atoms", "Clusters of 4 atoms on Ti(0001), by the metal", "Clusters of 4 Pt atoms, by the substrate"], "slab": "The slab was cut from the bulk crystal, and its lowest 32 atoms are held. Its cell has 64 atoms.", "method": "Plane-wave PAW DFT, with a dipole correction, a 3×3 k-mesh and 0.15 eV of Gaussian smearing, from which the energies are extrapolated to none. PBEsol (cutoff 420 eV) chose the structures. r²SCAN+rVV10 (570 eV) and RPBE (420 eV) relaxed those again wherever they give a value, with no wider search. Each of these has its own lattice constant, with r²SCAN+rVV10's c/a. In the DFT code each final energy had a search for lower electronic states with collinear spins, which doesn't try every magnetic order. There is no spin–orbit, zero-point or thermal term, and no vibrations were calculated. The free atom is in each method's lowest state, which needn't be the real atom's.", "search": "The learned potentials PET-MAD-S v1.6.0 and PET-OMat-S v1.0.0 (with D3) relaxed 232 random, grown and altered starts, and any that split or came within 4.3 Å of its periodic image was dropped. PBEsol at 420 eV on a 2×2 k-mesh shifted off Γ began to relax 9 of their low structures, and went on with 4, of which 2 had the full settings. A potential also chose some of the relaxations' steps, but every structure here ends on DFT's own forces (at most 0.06 eV/Å, or 0.08 in the other relaxed methods).", "definitions": "A cluster is heaped if an atom sits on top of others, or stands over 1.2 Å above one and clearly further from the slab, so an upright one counts. Any other is called flat, and can be tilted, puckered or even three-dimensional. Either may be a saddle. One under which a bond of the slab has parted counts apart, as reacted. Reactions, alloying and defects weren't searched for. But for their difference, the energies are of the lower of flat and heaped, and a positive binding is a gain.", "known_errors": "This method missed our own marks against measurements. In r²SCAN+rVV10, dimers' binding on metals had a median error of 47% (0.09 eV; always guessing the measured median gives 34%), too strong in 6 of 14, with the right sign in 10 of 11 changes over 0.1 eV. Lone atoms' binding, nearly all on metals, had a median error of 26% (0.53 eV; always guessing the measured median gives 15%), too strong in 21 of 26, with the right sign in 48 of 62 changes over 0.1 eV. Whether the flat cluster of six is the lower gave the observed wetting in 50 of 59 pairs, and wrongly said 'wets' in 9 and 'does not wet' in 0, while guessing that metals alone are wetted gets 50. No nitride, silica or passivated face was among these. A search of twice the effort from another seed, on 25 random pairs of this sort, ended over 0.1 eV lower for 8 of 129 structures and as much higher for 1 (by at most 1.2 eV, or 11% of that one's binding against free atoms). It found 6 forms that the first hadn't, and missed 3. With a denser mesh (and a metal one layer thicker) or a wider sheet, the binding per atom of 12 clusters of four against free atoms moved by at most 0.09 eV (2%). Heaped less flat moved by at most 0.11 eV (10% of its mean size), but for one case whose new search missed the lowest heap, by 2.0 eV.", "doubts": ["Some of these results are doubtful; see the notes after them."], "energies_eV": {"binding per atom, against lone adatoms": {"PBEsol": -0.06, "r²SCAN+rVV10": 0.17, "RPBE": -0.1}, "binding of the last atom, against a lone adatom": {"PBEsol": -0.06, "r²SCAN+rVV10": 0.21, "RPBE": -0.24}, "energy per atom over the bulk metal": {"PBEsol": -1.44, "r²SCAN+rVV10": -1.26, "RPBE": -1.64}, "binding per atom, against free atoms": {"PBEsol": 7.85, "r²SCAN+rVV10": 7.37, "RPBE": 6.47}, "binding against two clusters, of 2 and 2 atoms": {"PBEsol": 0.07, "r²SCAN+rVV10": 0.28, "RPBE": -0.18}}, "agreement_on_the_sign": {"binding per atom, against lone adatoms": "the methods disagree"}, "forms_not_found": {"heaped": "The potentials' search gave no heaped structure, so DFT tried none."}, "structures_in_PBEsol": {"surface_cell_ang": [[11.6, 0.0], [5.8, 10.05]], "flat": {"shape": "a line", "raised_atoms": 0, "distances_between_neighbours_ang": [2.67, 2.69, 2.75], "each_atom's_nearest_in_the_slab_ang": ["Ti 2.38, Ti 2.49, Ti 2.54", "Ti 2.43, Ti 2.51, Ti 2.73", "Ti 2.45, Ti 2.50, Ti 2.74", "Ti 2.41, Ti 2.47, Ti 2.69"], "heights_over_the_clean_slab's_highest_atom_but_H_ang": [1.7, 1.78, 1.78, 1.73], "largest_move_of_a_slab_atom_but_H_ang": 0.34, "atoms'_Hirshfeld_moments_muB": [0.0, 0.0, 0.0, 0.0], "moment_of_the_cell_muB": 11.0, "work_function_eV": 4.48, "binding_within_the_cluster_lifted_off_and_frozen_eV": 8.27, "binding_of_that_frozen_cluster_to_the_slab_eV": 23.14, "distance_to_its_periodic_image_ang": 5.9, "atoms_from_its_middle_ang": ["Pt 0.28 4.03 -0.05", "Pt -0.24 1.33 0.03", "Pt -0.05 -1.33 0.04", "Pt 0.00 -4.03 -0.02"], "nearest_slab_atoms_ang": ["Ti -0.97 4.97 -1.84", "Ti -0.92 -5.28 -1.86", "Ti 0.68 2.44 -1.93", "Ti -1.01 -0.12 -1.87", "Ti 0.68 -2.65 -1.96", "Ti 2.02 4.96 -1.65", "Ti 1.90 -5.12 -1.59", "Ti -2.19 2.45 -1.52", "Ti 1.84 -0.10 -1.52", "Ti -2.11 -2.68 -1.49"]}}, "lone_adatom": {"binding_against_the_free_atom_eV": {"PBEsol": 7.91, "r²SCAN+rVV10": 7.2, "RPBE": 6.57}, "in_PBEsol": {"each_atom's_nearest_in_the_slab_ang": ["Ti 2.44, Ti 2.44, Ti 2.45"], "heights_over_the_clean_slab's_highest_atom_but_H_ang": [1.72], "largest_move_of_a_slab_atom_but_H_ang": 0.11, "atoms'_Hirshfeld_moments_muB": [0.0], "moment_of_the_cell_muB": 13.9, "work_function_eV": 4.43}}, "free_atom's_unpaired_electrons": {"PBEsol": 2.0, "r²SCAN+rVV10": 2.0, "RPBE": 2.0}, "bulk_metal_cohesive_energy_eV": {"PBEsol": 6.41, "r²SCAN+rVV10": 6.11, "RPBE": 4.83}, "clean_slab_in_PBEsol": {"work_function_eV": 4.47}, "other_runs": "Those of the lone adatom, the clean slab and the other references are in this pair's record of two atoms, and each smaller cluster's in its own.", "notes_on_the_results": {"doubts": ["Under the lone adatom, the slab's own moment changed by -3 μB in PBEsol.", "Under the flat cluster of 3, the slab's own moment changed by -5 μB in PBEsol.", "Under the flat cluster, the slab's own moment changed by -6 μB in PBEsol.", "With 4 Pt a learned potential gave a lower structure that came too near its periodic image, such as an endless chain, so a larger cell may hold a lower and longer shape.", "The program questioned the state or energy of the lone adatom in PBEsol (unconfirmed_state), the flat cluster of 3 in PBEsol (unconfirmed_state), the flat cluster in PBEsol (unconfirmed_state), the clean slab in PBEsol (unconfirmed_state) and the free atom in PBEsol (fractionally_occupied_shell).", "The clean slab is magnetic in PBEsol, r²SCAN+rVV10 and RPBE, which may be an artefact, and the energies there include whatever of that magnetism the metal quenches."]}, "run_times": ["search for a cluster's structures on the learned potential PET-MAD-S v1.6.0 (68 atoms): 352 s on 8 vCPUs (Intel Xeon).", "search for a cluster's structures on the learned potential PET-OMat-S v1.0.0 (68 atoms): 262 s on 8 vCPUs (Intel Xeon).", "PBEsol points of a first look at a cluster (first steps chosen on PET-MAD-S v1.6.0, corrected to them), in the DFT code, 7 runs (68 atoms): 290 to 486 s each on 8 vCPUs (AMD EPYC 9755).", "PBEsol points of a first look at a cluster (first steps chosen on PET-OMat-S v1.0.0, corrected to them), in the DFT code, 2 runs (68 atoms): 269 to 358 s each on 8 vCPUs (AMD EPYC 9755).", "PBEsol points that relax a cluster (first steps chosen on PET-MAD-S v1.6.0, corrected to them), in the DFT code (68 atoms): 656 s on 8 vCPUs (AMD EPYC 9755).", "PBEsol points that relax a cluster, with the search for lower states (first steps chosen on PET-MAD-S v1.6.0, corrected to them), in the DFT code (68 atoms): 1,159 s on 16 vCPUs (AMD EPYC).", "PBEsol points that relax a cluster, with the search for lower states (first steps chosen on PET-OMat-S v1.0.0, corrected to them), in the DFT code (68 atoms): 1,400 s on 16 vCPUs (Intel Xeon).", "r²SCAN+rVV10 points that relax a cluster, with the search for lower states (first steps chosen on PET-MAD-S v1.6.0, corrected to them), in the DFT code (68 atoms): 973 s on 16 vCPUs (AMD EPYC).", "RPBE points that relax a cluster, with the search for lower states (first steps chosen on PET-MAD-S v1.6.0, corrected to them), in the DFT code (68 atoms): 833 s on 16 vCPUs (AMD EPYC 9755).", "PBEsol single points of a cluster lifted off its slab, with the search for lower states, in the DFT code (4 atoms): 118 s on 8 vCPUs (Intel Xeon)."]}